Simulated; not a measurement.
{"formula": "Cs2ZnSiO4", "space_group": "Cmc2_1", "property": "effective masses", "method": {"name": "r²SCAN without spin–orbit coupling or phonons, as the bare bands' conductivity masses, averaged over each edge's carriers at 300 K", "program": "The DFT code and BoltzTraP2 26.3.1", "known_error": "We have no test on bands as narrow as its holes', whose masses depend strongly on the functional, and whose real carriers often hop as small polarons, while in our tests the electrons' masses of 12 semiconductors were 8% off HSE06's."}, "notes": ["A carrier's mass is the harmonic mean over directions.", "The distance to the next band is the least at one k-point, among the states within 0.1 eV of the edge.", "A density-of-states mass gives the effective density of states at 300 K, and can lie under the conductivity mass where a band isn't parabolic.", "Coordinates of k are in the reciprocal axes of the conventional cell.", "The remaining notes are on the crystal's structure and ground state.", "The gap in r²SCAN is typically 20 to 30% too narrow, by our tests."], "values": {"electron_mass_mₑ": 0.41, "electron_masses_by_direction_mₑ": {"along b": 0.38, "along a": 0.42, "along c": 0.43}, "electron_density_of_states_mass_mₑ": 0.4, "effective_density_of_conduction_states_at_300_K_per_cm3": 6.4e+18, "conduction_bottom_at": "Γ", "distance_to_the_next_conduction_band_eV": 1.79, "hole_mass_mₑ": 9.4, "hole_masses_by_direction_mₑ": {"along c": 6.8, "along a": 8.0, "along b": 22}, "hole_density_of_states_mass_mₑ": 7.0, "effective_density_of_valence_states_at_300_K_per_cm3": 4.6e+20, "valence_top_at": "zone-boundary point k = (0, 1, 0)", "distance_to_the_next_valence_band_eV": 0.01}, "structure": {"cell": {"a": 5.831, "b": 12.522, "c": 8.102}, "sites": [["Cs", "4a", 0, 0.0745, 0], ["Cs", "4a", 0, 0.408, 0.1435], ["Zn", "4a", 0, 0.208, 0.4181], ["Si", "4a", 0, 0.3008, 0.7059], ["O", "4a", 0, 0.1718, 0.6634], ["O", "4a", 0, 0.3552, 0.5197], ["O", "8b", 0.2277, 0.339, 0.8077]], "relaxed_in": "r²SCAN", "starting_structure": "a guess, made by putting other elements into another crystal's structure, and relaxing or resizing it with learned potentials"}, "ground_state": {"method": "r²SCAN", "program": "dft", "energy_above_hull_meV_per_atom": 0, "magnetic_order": "none"}, "run_times": {"this_property": ["r²SCAN single point with band energies, 5 runs (16 atoms, 45 k-points): from 15 s (bands at 141 k-points) to 32 s (bands at 107 k-points) on 16 vCPUs, summing to 2.0 min.", "r²SCAN single point with band energies (16 atoms, 45 k-points, bands at 35 k-points): 22 s on 4 vCPUs (AMD EPYC).", "BoltzTraP2, band interpolation and Boltzmann transport (16 atoms, 7 bands, 288 irreducible k-points): 9 s on 4 vCPUs (Intel Xeon).", "Together these used 34 vCPU-minutes."]}}